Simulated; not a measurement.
{"property": "nucleation of a metal on a surface: a small cluster, flat against heaped", "metal": "In", "atoms": 3, "substrate": "bare TaC(100)", "series": ["In clusters on bare TaC(100), by the number of atoms", "Clusters of 3 atoms on bare TaC(100), by the metal", "Clusters of 3 In atoms, by the substrate"], "slab": "The slab was cut from the bulk crystal, with 4 atomic layers. The lowest 2 are held at the bulk's places. Its cell has 104 atoms. ", "method": "Plane-wave PAW DFT, with a dipole correction, a 3×3 k-mesh and 0.15 eV of Gaussian smearing, from which the energies are extrapolated to none. r²SCAN+rVV10 (cutoff 450 eV) chose the structures. RPBE (420 eV) and PBEsol (420 eV) relaxed those again wherever they give a value, with no wider search. All are on r²SCAN+rVV10's lattice. In the DFT code each final energy had a search for lower electronic states with collinear spins, which doesn't try every magnetic order. There is no spin–orbit, zero-point or thermal term, and no vibrations were calculated. The free atom is in each method's lowest state, which needn't be the real atom's.", "search": "The learned potentials PET-MAD-S v1.6.0 and PET-OMat-S v1.0.0 (with D3) and a third one relaxed 370 random, grown and altered starts, and any that split or came within 4.3 Å of its periodic image was dropped. r²SCAN+rVV10 at 450 eV on a 2×2 k-mesh shifted off Γ began to relax 10 of their low structures, and went on with 5, of which 3 had the full settings. A potential also chose some of the relaxations' steps, but every structure here ends on DFT's own forces (at most 0.06 eV/Å, or 0.08 in the other relaxed methods).", "definitions": "A cluster is heaped if an atom sits on top of others, or stands over 1.2 Å above one and clearly further from the slab, so an upright one counts. Any other is called flat, and can be tilted, puckered or even three-dimensional. Either may be a saddle. One under which a bond of the slab has parted counts apart, as reacted. Reactions, alloying and defects weren't searched for. But for their difference, the energies are of the lower of flat and heaped, and a positive binding is a gain.", "known_errors": "This method missed our own marks against measurements. In r²SCAN+rVV10, dimers' binding on metals had a median error of 47% (0.09 eV; always guessing the measured median gives 34%), too strong in 6 of 14, with the right sign in 10 of 11 changes over 0.1 eV. Lone atoms' binding, nearly all on metals, had a median error of 26% (0.53 eV; always guessing the measured median gives 15%), too strong in 21 of 26, with the right sign in 48 of 62 changes over 0.1 eV. Whether the flat cluster of six is the lower gave the observed wetting in 50 of 59 pairs, and wrongly said 'wets' in 9 and 'does not wet' in 0, while guessing that metals alone are wetted gets 50. No nitride, silica or passivated face was among these. A search of twice the effort from another seed, on 25 random pairs of this sort, ended over 0.1 eV lower for 8 of 129 structures and as much higher for 1 (by at most 1.2 eV, or 11% of that one's binding against free atoms). It found 6 forms that the first hadn't, and missed 3. With a denser mesh (and a metal one layer thicker) or a wider sheet, the binding per atom of 12 clusters of four against free atoms moved by at most 0.09 eV (2%). Heaped less flat moved by at most 0.11 eV (10% of its mean size), but for one case whose new search missed the lowest heap, by 2.0 eV.", "energies_eV": {"binding per atom, against lone adatoms": {"r²SCAN+rVV10": 0.29, "RPBE": 0.27, "PBEsol": 0.29}, "binding of the last atom, against a lone adatom": {"r²SCAN+rVV10": 0.34, "RPBE": 0.32, "PBEsol": 0.34}, "binding per atom, against free atoms": {"r²SCAN+rVV10": 2.76, "RPBE": 1.96, "PBEsol": 2.77}}, "agreement_on_the_sign": {"binding per atom, against lone adatoms": "all 3 methods agree"}, "forms_not_found": {"heaped": "Of the heaped structures that r²SCAN+rVV10 followed, 1 became flat."}, "structures_in_r²SCAN+rVV10": {"surface_cell_ang": [[11.35, 0.0], [0.0, 11.35]], "flat": {"shape": "planar", "raised_atoms": 0, "distances_between_neighbours_ang": [3.16, 3.16], "each_atom's_nearest_in_the_slab_ang": ["C 2.38", "C 2.38", "C 2.38"], "heights_over_the_clean_slab's_highest_atom_but_H_ang": [2.29, 2.32, 2.32], "largest_move_of_a_slab_atom_but_H_ang": 0.08, "bader_charge_e": 0.34, "atoms'_Hirshfeld_moments_muB": [0.0, 0.0, 0.0], "moment_of_the_cell_muB": 0.0, "work_function_eV": 4.15, "binding_within_the_cluster_lifted_off_and_frozen_eV": 2.87, "binding_of_that_frozen_cluster_to_the_slab_eV": 5.41, "distance_to_its_periodic_image_ang": 7.0, "atoms_from_its_middle_ang": ["In 1.44 0.29 -0.02", "In -1.16 2.08 0.01", "In -0.27 -2.37 0.01"], "nearest_slab_atoms_ang": ["C 1.51 0.30 -2.40", "C -1.10 2.05 -2.37", "C -0.23 -2.31 -2.37", "Ta -0.70 -0.14 -2.45", "Ta -1.54 4.25 -2.46", "Ta 0.22 -4.52 -2.46", "Ta -2.44 -2.76 -2.46", "Ta -3.31 1.61 -2.46", "Ta 1.99 -1.90 -2.45", "Ta 1.10 2.52 -2.45", "Ta 3.72 0.75 -2.46"]}}, "lone_adatom": {"binding_against_the_free_atom_eV": {"r²SCAN+rVV10": 2.47, "RPBE": 1.7, "PBEsol": 2.49}, "in_r²SCAN+rVV10": {"each_atom's_nearest_in_the_slab_ang": ["C 2.32"], "heights_over_the_clean_slab's_highest_atom_but_H_ang": [2.26], "largest_move_of_a_slab_atom_but_H_ang": 0.07, "bader_charge_e": 0.11, "atoms'_Hirshfeld_moments_muB": [0.0], "moment_of_the_cell_muB": 0.0, "work_function_eV": 3.94}}, "free_atom's_unpaired_electrons": {"r²SCAN+rVV10": 1.0, "RPBE": 1.0, "PBEsol": 1.0}, "clean_slab_in_r²SCAN+rVV10": {"work_function_eV": 3.57}, "other_runs": "Those of the lone adatom, the clean slab and the other references are in this pair's record of two atoms, and each smaller cluster's in its own.", "run_times": ["relaxations with a learned potential, and not DFT, 3 runs (107 atoms): 1 to 17 s each on one shared H100.", "search for a cluster's structures on the learned potential PET-MAD-S v1.6.0 (107 atoms): 248 s on 8 vCPUs (Intel Xeon).", "search for a cluster's structures on the learned potential PET-OMat-S v1.0.0 (107 atoms): 238 s on 8 vCPUs (AMD EPYC).", "r²SCAN+rVV10 points of a first look at a cluster, in the DFT code, 3 runs (107 atoms): 11 to 12 s each on one H100.", "r²SCAN+rVV10 points of a first look at a cluster (first steps chosen on PET-OMat-S v1.0.0, corrected to them), in the DFT code, 5 runs (107 atoms): 17 to 28 s each on one H100.", "r²SCAN+rVV10 points of a first look at a cluster (first steps chosen on PET-MAD-S v1.6.0, corrected to them), in the DFT code, 2 runs (107 atoms): 35 to 36 s each on one H100.", "r²SCAN+rVV10 points that relax a cluster (first steps chosen on PET-OMat-S v1.0.0, corrected to them), in the DFT code, 2 runs (107 atoms): 23 to 33 s each on one H100.", "r²SCAN+rVV10 points that relax a cluster, with the search for lower states (first steps chosen on PET-MAD-S v1.6.0, corrected to them), in the DFT code (107 atoms): 57 s on one H100.", "r²SCAN+rVV10 points that relax a cluster, with the search for lower states (first steps chosen on PET-OMat-S v1.0.0, corrected to them), in the DFT code (107 atoms): 65 s on one H100.", "r²SCAN+rVV10 points that relax a cluster, with the search for lower states, in the DFT code, 2 runs (107 atoms): 59 to 105 s each on one H100.", "RPBE points that relax a cluster, with the search for lower states (first steps chosen on PET-MAD-S v1.6.0, corrected to them), in the DFT code (107 atoms): 39 s on one H100.", "PBEsol points that relax a cluster, with the search for lower states (first steps chosen on PET-MAD-S v1.6.0, corrected to them), in the DFT code (107 atoms): 37 s on one H100.", "r²SCAN+rVV10 single points of a cluster lifted off its slab, with the search for lower states, in the DFT code (3 atoms): 12 s on one H100."]}